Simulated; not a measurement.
{"formula": "BaCa2MoN4", "space_group": "Pbca", "property": "elastic stiffness", "method": {"name": "r²SCAN, from the stresses under strains of about 1% with the atoms relaxed, at 0 K", "program": "dft", "known_error": "In our tests of r²SCAN on semiconductors and insulators without moments, the bulk modulus was typically 6% from the measured one (167 crystals), and the shear modulus 4%, mostly too high (57)."}, "notes": ["The constants are the independent ones, in Voigt's notation, with x along a and y in the plane of a and b.", "The first three moduli are a polycrystal's, as Hill's means of Reuss's and Voigt's bounds, and they give the sound speeds and the Debye temperature. The hydrostatic bulk modulus is a single crystal's, in the limit of zero pressure. The minimum conductivity is Cahill's estimate of what vibrations alone would carry in the same solid fully disordered, at high temperature, and isn't the crystal's.", "An elastically stable crystal can still have unstable vibrations.", "The remaining notes are on the crystal's structure and ground state.", "The gap in r²SCAN is typically 20 to 30% too narrow, by our tests."], "values": {"bulk_modulus_GPa": 73.7, "shear_modulus_GPa": 39.5, "young_modulus_GPa": 100, "poisson_ratio": 0.27, "elastically_stable": true, "elastic_constants_GPa": {"C11": 143, "C12": 30.1, "C13": 41.4, "C22": 131, "C23": 49.7, "C33": 151, "C44": 42.9, "C55": 34.7, "C66": 25.6}, "density_g_per_cm3": 4.43, "hydrostatic_bulk_modulus_GPa": 73.4, "bulk_modulus_bounds_GPa": [73.4, 74.1], "shear_modulus_bounds_GPa": [38.1, 40.8], "universal_anisotropy_index": 0.37, "bulk_over_shear_modulus": 1.87, "young_moduli_along_x_y_z_GPa": [129, 112, 125], "linear_compressibilities_along_x_y_z_per_TPa": [4.87, 5.15, 3.6], "longitudinal_sound_speed_km_per_s": 5.34, "transverse_sound_speed_km_per_s": 2.99, "mean_sound_speed_km_per_s": 3.32, "debye_temperature_K": 382, "minimum_lattice_thermal_conductivity_W_per_m_K": 0.94}, "structure": {"cell": {"a": 9.338, "b": 11.637, "c": 10.198}, "sites": [["Ba", "8c", 0.1813, 0.1217, 0.2384], ["Ca", "8c", 0.0326, 0.1034, 0.6224], ["Ca", "8c", 0.1238, 0.6322, 0.5391], ["Mo", "8c", 0.1985, 0.1114, 0.9023], ["N", "8c", 0.0595, 0.009, 0.8444], ["N", "8c", 0.1115, 0.2314, 0.9944], ["N", "8c", 0.1789, 0.528, 0.01], ["N", "8c", 0.1988, 0.6669, 0.7604]], "relaxed_in": "r²SCAN", "starting_structure": "a guess, made by putting other elements into another crystal's structure, and relaxing or resizing it with learned potentials"}, "ground_state": {"method": "r²SCAN", "program": "dft", "energy_above_hull_meV_per_atom": 0, "magnetic_order": "none"}, "run_times": {"this_property": ["r²SCAN relaxation in a fixed cell for the elastic constants, 7 runs (64 atoms, 3×3×3 k-mesh): from 38 s (1 step) to 2.2 min (5 steps) on 16 vCPUs (Intel Xeon), summing to 10 min."]}}